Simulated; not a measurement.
{"series": "Core-level shifts of Se in bulk 2H-MoS₂", "what_changes": "its site, its partner and the charge", "about": "These values are gathered from the members' own records, and the series may have further members that aren't given here. A pair of members is compared in the methods that have both. The methods disagree on it if two put it in opposite orders, each by more than any stated margin, and it's otherwise too close to tell if one is within that margin. Signs are counted likewise. A percentage is null where the mean size is within the margin. Agreement between methods doesn't show that they're right.", "quantities": [{"quantity": "its Se 3d shift, against the line of Se_S(0) in the same crystal, in eV", "methods_and_checks": ["Each is a ΔSCF shift in VASP, with a whole core hole, on r²SCAN's structure in a cell of 120 sites, and is positive for a higher binding energy. A small v is a vacancy. This method missed its lab check: r²SCAN's shifts of hosts' atoms were a mean 56% off those measured for the same bonds at surfaces, at interfaces and in films, mostly too large at charged defects and too small at neutral ones, and its shifts of guests were 89% off. That of Si–H in silicon had the wrong sign, and no metal's line was checked."], "members": [{"member": "C_S–Se_S(0)", "note": "The Se has 3 Mo at 2.55 Å, 1 C at 2.63 Å and 6 S at 3.22 Å.", "r²SCAN": -0.02, "HSE06": 0.03, "PBEsol": -0.01}, {"member": "Cl_S–Se_S(+1)", "note": "The Se has 3 Mo at 2.52 Å and 6 S at 3.18 Å.", "r²SCAN": 0.47, "HSE06": 0.48, "PBEsol": 0.44}, {"member": "F_S–Se_S(+1)", "note": "The Se has 3 Mo at 2.51 to 2.53 Å, 6 S at 3.15 to 3.24 Å and 1 F at 3.18 Å.", "r²SCAN": 0.41, "HSE06": 0.42, "PBEsol": 0.39}, {"member": "O_S–Se_S(0)", "note": "The Se has 3 Mo at 2.51 to 2.54 Å, 5 S at 3.12 to 3.23 Å and 1 O at 3.19 Å.", "r²SCAN": -0.04, "HSE06": -0.04, "PBEsol": -0.04}, {"member": "Re_Mo–Se_S(+1)", "note": "The Se has 1 Re at 2.50 Å, 2 Mo at 2.52 Å and 7 S at 3.16 to 3.22 Å.", "r²SCAN": 0.67, "HSE06": 0.68, "PBEsol": 0.64}, {"member": "Re_Mo–Se_S(-1)", "note": "The Se has 2 Mo at 2.52 to 2.56 Å, 1 Re at 2.54 Å and 7 S at 3.01 to 3.23 Å.", "r²SCAN": -0.45, "HSE06": -0.55, "PBEsol": -0.38}, {"member": "Se_S–H_i(+1)", "note": "The Se has 3 Mo at 2.53 Å and 7 S at 3.08 to 3.20 Å.", "r²SCAN": 0.42, "HSE06": 0.43, "PBEsol": 0.41}, {"member": "Se_S–H_i(-1)", "note": "The Se has 3 Mo at 2.52 to 2.53 Å and 7 S at 3.18 to 3.24 Å.", "r²SCAN": -0.16, "HSE06": -0.12, "PBEsol": -0.18}, {"member": "Se_S–Se_S(0)", "note": "The Se has 3 Mo at 2.51 Å and 6 S at 3.19 Å.", "r²SCAN": -0.02, "HSE06": -0.02, "PBEsol": -0.02}, {"member": "Se_S–Ti_Mo(-2)", "note": "The Se has 1 Ti at 2.52 Å, 2 Mo at 2.52 Å and 7 S at 3.18 to 3.22 Å.", "r²SCAN": -1.27, "HSE06": -1.31, "PBEsol": -1.21}, {"member": "Se_S–v_S(0)", "note": "The Se has 3 Mo at 2.51 to 2.55 Å and 3 S at 3.10 to 3.21 Å.", "r²SCAN": -0.02, "HSE06": -0.02, "PBEsol": -0.03}], "agreement": {"margin": 0.1, "all methods": {"on_each_member's_sign": {"agree": 7, "disagree": 0, "too_close_to_tell": 4}, "on_each_pair's_order": {"agree": 43, "disagree": 0, "too_close_to_tell": 12}}, "HSE06 against r²SCAN": {"on_each_member's_sign": {"agree": 7, "disagree": 0, "too_close_to_tell": 4}, "on_each_pair's_order": {"agree": 43, "disagree": 0, "too_close_to_tell": 12}, "mean_difference": -0.000909, "mean_absolute_difference_as_percent_of_the_mean_size": 6.8, "mean_absolute_difference_in_changes_between_members_as_percent_of_their_mean_size": 7.1}, "PBEsol against r²SCAN": {"on_each_member's_sign": {"agree": 7, "disagree": 0, "too_close_to_tell": 4}, "on_each_pair's_order": {"agree": 46, "disagree": 0, "too_close_to_tell": 9}, "mean_difference": 0.00182, "mean_absolute_difference_as_percent_of_the_mean_size": 6.6, "mean_absolute_difference_in_changes_between_members_as_percent_of_their_mean_size": 6.2}}}]}